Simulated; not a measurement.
{"formula": "La4VOSe6", "space_group": "P6_3mc", "property": "orbital make-up of the electronic states", "method": {"name": "r²SCAN, with Löwdin's projections of the states", "program": "our DFT code", "known_error": "In our tests on 61 crystals, our DFT code and VASP agreed within 0.05 eV on a centre and 1 point on a share nine times in ten, but another choice of orbitals often changes a share by 10 to 60% of itself, and typically moves a centre by 0.1 eV, or by 0.3 for an early metal's d and 0.7 for a metal's p."}, "notes": ["Our DFT code projects the states on free atoms' orbitals, made orthogonal by Löwdin's method, and our own script averages over energy, so counts and shares are approximate.", "A shell's centre is the mean energy of the middle 80% of its filled states, over all its element's atoms, and its marks are the means around their 10% and 90% points. Its count includes its share of the bonds, so a formally empty shell has one too.", "What a shell has below the lowest energy that is counted, as in the 2s bands of N, O and F, is left out, so its count can be short.", "Energies are from the valence-band top, and states are counted down to −12 eV. A shell may have gaps between its marks, so its centre is a mean and needn't be a level. Weight in a distant band can pull a mark far out, and the centre too.", "The shares of the highest filled and the lowest empty state are means over any states that are degenerate with them. Those within 0.3 eV can differ, since a flatter band nearby can outweigh that state.", "The rest of the states lies in shells that aren't named, such as most elements' outer s, or in no orbital, as between the atoms. Most metals' empty p shells aren't projected on, so their neighbours' counts and shares take in part of that weight.", "The d shell of La is wide enough to take in part of the neighbours' states, so its weight in the filled states can be too high.", "The f shell of La is empty in the free atom, so its count is mixed in from other states, and its weight in the filled states depends much on the projection.", "r²SCAN puts the empty f levels of La too low, so their share of the lowest empty states can be too high.", "These states are calculated without spin–orbit coupling, which would split Se 4p.", "The remaining notes are on the crystal's structure and ground state.", "r²SCAN can choose the wrong magnetic order, or give one to a crystal that really has none."], "caution": "The crystal's structure or ground state is in some doubt; see the notes after the results.", "structure": {"cell": {"a": 9.794, "c": 7.067}, "sites": [["La", "2b", "1/3", "2/3", 0], ["La", "6c", 0.1992, 0.8008, 0.4525], ["V", "2a", 0, 0, 0.3021], ["O", "2b", "1/3", "2/3", 0.335], ["Se", "6c", 0.1207, 0.8793, 0.0565], ["Se", "6c", 0.4704, 0.5296, 0.739]], "relaxed_in": "r²SCAN", "starting_structure": "a guess, made by putting other elements into another crystal's structure, and relaxing or resizing it with learned potentials"}, "values": {"filled_shells": {"La 5d": {"electrons_per_atom": 1.4, "centre_eV": -3.0, "lower_mark_eV": -4.5, "upper_mark_eV": -1.5}, "La 4f": {"electrons_per_atom": 0.2, "centre_eV": -2.16, "lower_mark_eV": -4.2, "upper_mark_eV": -0.8}, "V 3d": {"electrons_per_atom": 3.7, "centre_eV": -0.9, "lower_mark_eV": -3.2, "upper_mark_eV": -0.1}, "O 2p": {"electrons_per_atom": 4.7, "centre_eV": -4.2, "lower_mark_eV": -4.7, "upper_mark_eV": -2.7}, "Se 4p": {"electrons_per_atom": 4.6, "centre_eV": -2.51, "lower_mark_eV": -4.0, "upper_mark_eV": -1.2}}, "shares_within_0.3_eV_of_the_valence_band_top_percent": {"V 3d": 75, "Se 4p": 17, "La 5d": 4, "La 4f": 2, "the rest": 2}, "shares_within_0.3_eV_of_the_conduction_band_bottom_percent": {"La 5d": 35, "V 3d": 30, "La 4f": 24, "Se 4p": 5, "the rest": 6}, "shares_of_the_highest_filled_state_percent": {"V 3d": 74, "Se 4p": 21, "La 5d": 2, "La 4f": 2, "the rest": 1}, "shares_of_the_lowest_empty_state_percent": {"La 5d": 44, "La 4f": 22, "V 3d": 21, "Se 4p": 4, "O 2p": 2, "the rest": 8}}, "ground_state": {"method": "r²SCAN", "program": "our DFT code", "energy_above_hull_meV_per_atom": 0, "magnetic_order": "antiferromagnetic"}, "notes_on_the_results": {"notes": ["The remaining notes are on the crystal's structure and ground state.", "Without a U, the gap in r²SCAN of a compound with moments on an open d shell can be several times too narrow."]}, "run_times": {"this_property": ["Our DFT code, r²SCAN single point with density of states (48 atoms, 36 k-points, 192-point k-mesh for the density of states, spin-polarised): 33 min on 16 vCPUs (AMD EPYC)."]}}